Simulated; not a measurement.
{"formula": "LiCm5S8", "space_group": "I-4", "property": "effective masses", "method": {"name": "r²SCAN without spin–orbit coupling or phonons, as the bare bands' conductivity masses, averaged over each edge's carriers at 300 K", "program": "The DFT code and BoltzTraP2 26.3.1", "known_error": "We have no test on magnets or on f bands, whose masses depend strongly on the functional."}, "notes": ["A carrier's mass is the harmonic mean over directions.", "The distance to the next band is the least at one k-point, among the states within 0.1 eV of the edge.", "The masses are averaged over magnetic domains.", "A density-of-states mass is that of one band with both spins which would hold as many carriers.", "The moments are held in their order, which a real crystal may have lost at 300 K. Another order, even of nearly the same energy, can halve or double a heavy mass.", "In reality an actinide's 5f bands are much changed by spin–orbit coupling and by correlation, which are left out, so the figures for any edge that is made of them are only a rough guide.", "The remaining notes are on the crystal's structure and ground state.", "Nearly all the compounds of Cm from which the hull is built are copies of like elements' compounds, so a missing competing phase is likelier than usual.", "The gap in r²SCAN is typically 20 to 30% too narrow, by our tests.", "With spin–orbit coupling a gap in r²SCAN is usually too narrow, so it needn't be nearer the real one than the gap without.", "r²SCAN can choose the wrong magnetic order, or give one to a crystal that really has none."], "caution": "The crystal's structure or ground state is in some doubt; see the notes after the results.", "values": {"electron_mass_mₑ": 0.8, "electron_masses_by_direction_mₑ": {"in the ab plane": 0.69, "along c": 1.2}, "electron_density_of_states_mass_mₑ": 0.48, "effective_density_of_conduction_states_at_300_K_per_cm3": 8.5e+18, "conduction_bottom_at": "Γ", "distance_to_the_next_conduction_band_of_its_spin_eV": 0.31, "distance_to_the_conduction_bottom_of_the_other_spin_eV": 0.11, "hole_mass_mₑ": 0.56, "hole_masses_by_direction_mₑ": {"in the ab plane": 0.41, "along c": 2.4}, "hole_density_of_states_mass_mₑ": 0.63, "effective_density_of_valence_states_at_300_K_per_cm3": 1.2e+19, "valence_top_at": "Γ", "distance_to_the_next_valence_band_of_its_spin_eV": 0.23, "distance_to_the_valence_top_of_the_other_spin_eV": 0.18}, "structure": {"cell": {"a": 8.429, "c": 8.514}, "sites": [["Li", "2a", 0, 0, 0], ["Cm", "2c", 0, 0.5, 0.25], ["Cm", "8g", 0.1314, 0.253, 0.6294], ["S", "8g", 0.0695, 0.3171, 0.9504], ["S", "8g", 0.0734, 0.1829, 0.3145]], "relaxed_in": "r²SCAN", "starting_structure": "a guess, made by putting other elements into another crystal's structure, with its cell estimated from like compounds, by learned potentials and a fit to DFT's volumes"}, "ground_state": {"method": "r²SCAN", "program": "dft", "energy_above_hull_meV_per_atom": 15, "magnetic_order": "ferrimagnetic", "kind_of_order_is_decided_in_this_method": false}, "notes_on_the_results": {"notes": ["The remaining notes are on the crystal's structure and ground state.", "The magnetic order is undecided, since most of the net moment is that of Cm spins, alone or in chains or layers, on which the other spins' couplings largely cancel, and no order was obtained that differs only in that these alternate.", "In rougher runs, whose k-points may differ, another magnetic order lies only 1.7 meV per Cm above the one that is given, and has a gap in r²SCAN that is about 0.3 eV wider."]}, "run_times": {"this_property": ["r²SCAN single point with band energies, 6 runs (14 atoms, 6×6×6 k-mesh, spin-polarised): from 80 s (bands at 60 k-points) to 4.7 min (bands at 320 k-points) on 16 vCPUs, summing to 23 min.", "BoltzTraP2, band interpolation and Boltzmann transport (14 atoms, 10 bands, 808 irreducible k-points): 31 s on 4 vCPUs (AMD EPYC).", "Together these used 6.1 vCPU-hours."]}}